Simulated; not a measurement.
{"material": "R-3m KPrO₂(0001) on P6₃22 SrTa₄O₁₁(11-20)", "family": "junctions of semiconductors and insulators", "design": {"substrate": "SrTa4O11", "film": "KPrO2", "fit": 1}, "method": "One abrupt interface between two stoichiometric slabs in vacuum, at 0 K, with the film strained to the substrate. Indices are on the axes of each space group's standard setting. Each crystal was relaxed beforehand in r²SCAN+rVV10 in VASP. The learned potential PET-MAD ranked its faces and endings, and with D3 chose the arrangement, and but for magnetic metals and some other magnets set the film's thinning and inner displacements and each slab's far face, which DFT holds as they are. r²SCAN+rVV10 in our DFT code (PAW, 480 eV, dipole correction) relaxed up to 6 Å on each side of the interface, and the same atoms of each slab alone, for up to three pairs of endings. The values are those of the pair with the highest work of separation less the cost of its two cuts, which is the potential's less what the bare slabs gain in DFT. That pair's bare substrate is then looked up in a table, made once beforehand, of the slabs that this library's calculations relaxed for the same cut of that face. The lowest in the same cell and on the same k-mesh is taken, unless one on another mesh, or in a smaller cell that tiles this one, is clearly lower. Any with more paired anions is passed over. The table's slab is run as it stands, in this cell and on this k-mesh, and here it's 0.21 J/m² lower than the search's own. So the work of separation, the substrate's bare levels and the dipole are that slab's. The bare film is the search's own, and may not be its lowest. The field that carries the joined cell's band edges to the interface is still fitted with the search's own slab. Band edges are those of the unstrained bulk crystals in HSE06, plus any spin–orbit shift, lined up by the atoms' potentials in each slab's middle, and followed to the interface along any field there. The spin–orbit shifts of SrTa₄O₁₁ and KPrO₂ are from r²SCAN in VASP.", "check_against_measurements": {"summary": "The valence offsets were compared with published measurements on 103 pairs, whatever face was measured, and the conduction offsets on 40, many of them derived from measured gaps. They were 0.91 and 0.93 eV off (root mean square). Half of the valence offsets were within 0.38 eV, but 19 missed by over 1 eV, and the worst by 3.9 eV. Sorted afterwards, those with a face that is said to be made neutral by a partly filled plane, or with a warning of a field, did no better than predicting no change, and those with a gap of over 6 eV were about 1.2 eV off. The work and the dipole are unchecked. About a fifth of the library was added after this comparison: most of its magnets, ordered alloys and semimetals, every crystal of over 24 atoms, and those with Pr, Nd or a noble gas.", "properties": {"valence offset": {"bar": "missed, with a mean error in a change of 0.92 eV, against a bar of 0.35 and 1.76 for predicting no change", "least_change_taken_as_resolved": "0.95 eV"}, "conduction offset": {"bar": "missed, with a mean error in a change of 0.70 eV, against a bar of 0.35 and 1.42 for predicting no change", "least_change_taken_as_resolved": "0.95 eV"}}}, "known_limit": "Our DFT code often warns that a k-mesh, which is shifted off Γ, lacks the crystal's symmetry. For 107 bulk crystals with that warning, the HSE06 gaps were within 0.1 eV of VASP's. Its effect on the slabs is untested.", "warnings": ["The 4f electrons of Pr are held in the core, as for a trivalent atom, by pslibrary's PAW files with an added f projector that was set by agreement with VASP.", "Only those faces of SrTa₄O₁₁ that have small cells were tried, so it may have one of lower energy.", "In real KPrO₂, 4f levels can lie inside this gap, which may then be narrower by over 1 eV, with a higher valence edge, and neither code has them.", "Nothing tests how far the two crystals would react in time, or whether this interface could be grown. Other faces, endings or oxygen contents can give very different values."], "caution": "Some of these results are doubtful; see the notes after them.", "substrate": {"formula": "SrTa4O11", "space_group": "P6_322", "lattice_lengths_A": [6.243, 6.243, 12.349], "face": "(11-20)", "cells_in_the_ending": 1, "outer_planes_before_relaxing": "TaO₄, Sr₂Ta₂O₄ at 0.9 Å, TaO₄ at 1.6 Å, Ta₂O₂ at 1.9 Å (the cut goes through a plane of Ta₃O₆, and leaves it partly filled, with TaO₄)", "on_the_relaxed_bare_face": "each element's outermost atom lies at a depth of 0.0 Å for O, 1.2 Å for Ta and 1.5 Å for Sr", "hse06_gap_eV": 4.9, "r2scan_rvv10_gap_without_spin_orbit_coupling_eV": 4.09, "spin_orbit_coupling_included": true, "bare_ionisation_energy_eV": 7.58, "bare_electron_affinity_eV": 2.68}, "film": {"formula": "KPrO2", "space_group": "R-3m", "lattice_lengths_A": [3.647, 3.647, 18.618], "face": "(0001)", "cells_in_the_ending": 2, "outer_planes_before_relaxing": "K, O₂ at 1.9 Å", "on_the_relaxed_bare_face": "each element's outermost atom lies at a depth of 0.0 Å for K, 1.5 Å for O and 2.7 Å for Pr", "note": "The lattice lengths are the unstrained crystal's, and the bare levels the strained film's.", "hse06_gap_eV": 5.02, "r2scan_rvv10_gap_without_spin_orbit_coupling_eV": 4.01, "spin_orbit_coupling_included": true, "bare_ionisation_energy_eV": 2.45, "bare_electron_affinity_eV": -2.58}, "fit": "12 cells of KPrO₂(0001) on 1 of SrTa₄O₁₁(11-20), with [11-20] along [1-100], in 133.5 Å² and 336 atoms; the film is strained by −1.2% and −2.3% in the plane and +1.3% along its normal", "values": {"valence_offset_eV": 1.85, "conduction_offset_eV": 1.98, "work_of_separation_J_per_m2": 1.11, "shortest_distance_across_A": 1.84, "interface_dipole_eV": -3.28, "alignment": "staggered (type II), with the lower conduction edge in SrTa₄O₁₁ and the higher valence edge in KPrO₂"}, "standard_errors": {"valence_offset_eV": 1.11, "conduction_offset_eV": 1.11, "work_of_separation_J_per_m2": 0.33, "shortest_distance_across_A": 0.4, "interface_dipole_eV": 0.41}, "definitions": {"valence_offset_eV": "The film's valence edge less the substrate's.", "conduction_offset_eV": "The film's conduction edge less the substrate's.", "work_of_separation_J_per_m2": "The energy to part the interface into two relaxed slabs, with the film still strained.", "shortest_distance_across_A": "The shortest distance between an atom of the substrate and one of the film.", "interface_dipole_eV": "How far joining raises the film's levels against the substrate's, from where a common vacuum level puts them.", "standard_errors": "Rough allowances for tied endings or joined cells, a field in a slab, charge in r²SCAN's bands or a semimetal's gap on the k-mesh. They aren't statistical, and leave out the method's own error."}, "search": ["the learned potential PET-MAD, with D3's dispersion, relaxed 30 placings of 3 pairs of endings, and has a work of separation of 1.01 J/m² for this one, against its own bare slabs", "SrTa₄O₁₁ ends, before relaxing and in one cell of its face, in TaO₄, Sr₂Ta₂O₄ at 0.9 Å, TaO₄ at 1.6 Å, Ta₂O₂ at 1.9 Å (the cut goes through a plane of Ta₃O₆, and leaves it partly filled, with TaO₄)", "KPrO₂(0001) is made neutral by a partly filled outer plane, and ends, before relaxing and in 2 cells of its face, in K, O₂ at 1.9 Å", "the potential has no spin, and was given La in place of Pr"], "other_endings": ["with SrTa₄O₁₁ ending in Ta₂O₂, O₆ at 0.6 Å, Ta₃O₂ at 1.2 Å, O₄ at 1.5 Å (the cut goes through a plane of Ta₃O₄, and leaves it partly filled, with Ta₂O₂), the search's own cells rank 0.88 J/m² behind in the same DFT, and that pair was taken no further", "with SrTa₄O₁₁ ending in O₃, Ta₃O₂ at 0.5 Å, O₄ at 0.9 Å, Sr₂Ta₂O₄ at 1.5 Å (the cut goes through a plane of O₆, and leaves it partly filled, with O₃), the search's own cells rank 1.07 J/m² behind in the same DFT, and that pair was taken no further", "another pair of endings ties with the first, in this ranking or in the potential's alone, so its values could have come first"], "bonding": "shortest distance across 1.84 Å (O–Ta, the film's atom first); contacts within 1.17 times their covalent radii and 0.7 Å of both atoms' shortest: O–Ta 0.7 per nm² at 1.84 Å, O–Sr 1.5 per nm² at 2.34–2.39 Å, K–O 13.5 per nm² at 2.44–3.12 Å", "structure": {"cell_A": [[10.814, 0.0, 0.0], [0.0, 12.349, 0.0], [0.0, 0.0, 53.76]], "symbols": "O O Ta Ta O O O O O O Ta Ta O O Ta O O O O Sr Sr Ta Ta O O O O O O O O Ta O O Ta Ta O O O O O O Ta Ta O O Ta O O O O Sr Sr Ta Ta O O O O O O O O Ta O O Ta Ta O O O O O O Ta Ta O O Ta O O O O Sr Sr Ta Ta O O O O O O O O Ta O O Ta Ta O O O O O O Ta Ta O O Ta O O O O Sr Sr Ta Ta O O O O O O O O Ta O O Ta Ta O O O O O O Ta Ta O O Ta O O O O Sr Sr Ta Ta O O O O O O O O Ta O O Ta Ta O O O O O O Ta Ta O O Ta O O O O Sr Sr Ta Ta O O O O O O O O Ta K O O Pr Pr O O K K O O Pr Pr O O K K O O Pr Pr O O K K O O Pr Pr O O K K O O Pr Pr O O K K O O Pr Pr O O K K O O Pr Pr O O K K O O Pr Pr O O K K O O Pr Pr O O K K O O Pr Pr O O K K O O Pr Pr O O K K O O Pr Pr O O K K O O Pr Pr O O K K O O Pr Pr O O K K O O Pr Pr O O K K O O Pr Pr O O K K O O Pr Pr O O K K O O Pr Pr O O K", "substrate_atoms": 192, "positions_from_the_learned_potential_A": [[8.73, 7.57, 7.55], [2.03, 4.92, 7.41], [8.78, 6.13, 8.57], [1.93, 6.27, 8.56], [10.76, 6.16, 8.89], [1.9, 8.2, 8.43], [8.76, 4.19, 8.4], [2.82, 1.15, 8.09], [7.8, 11.05, 8.24], [5.34, 0.02, 8.64], [7.13, 0.04, 9.23], [3.54, 12.29, 9.21], [7.7, 1.8, 9.04], [2.98, 10.53, 9.07], [10.78, 0.02, 9.9], [6.93, 6.25, 9.31], [3.68, 6.19, 9.43], [10.37, 1.72, 9.21], [0.31, 10.62, 9.31], [1.66, 3.03, 9.04], [8.95, 9.31, 9.53], [1.79, 9.23, 10.06], [8.83, 3.13, 10.02], [1.79, 0.53, 10.29], [8.98, 6.78, 10.42], [1.67, 5.4, 10.33], [8.95, 11.9, 10.31], [0.35, 8.09, 10.72], [10.28, 4.21, 10.71], [4.03, 0.09, 11.13], [6.68, 12.23, 11.12], [10.75, 6.11, 11.14], [2.99, 8.12, 11.08], [7.61, 4.27, 11.01], [3.31, 6.11, 11.33], [7.1, 6.24, 11.19], [5.27, 6.2, 11.58], [7.27, 8.12, 11.71], [3.47, 4.24, 11.77], [8.72, 1.86, 11.64], [1.96, 10.52, 11.66], [10.79, 0.05, 11.87], [2.02, 0.03, 12.29], [8.76, 12.35, 12.3], [2.34, 1.9, 12.44], [8.45, 10.45, 12.38], [5.38, 12.35, 12.59], [1.4, 6.25, 12.54], [9.63, 6.03, 12.69], [5.09, 1.91, 12.81], [5.72, 10.44, 12.83], [7.24, 3.15, 13.3], [3.55, 9.22, 13.29], [7.21, 9.23, 13.32], [3.59, 3.1, 13.33], [7.2, 0.49, 13.39], [3.62, 6.61, 13.35], [7.19, 5.78, 13.29], [3.59, 11.85, 13.4], [5.74, 8.08, 13.98], [5.07, 4.27, 13.98], [9.48, 0.0, 14.14], [1.33, 0.0, 14.14], [5.41, 6.17, 14.25], [8.48, 8.08, 14.33], [2.34, 4.27, 14.33], [8.88, 6.17, 14.48], [1.94, 6.17, 14.48], [10.81, 6.17, 14.91], [2.0, 8.08, 14.91], [8.81, 4.27, 14.91], [3.41, 1.91, 14.94], [7.41, 10.44, 14.94], [5.41, 0.0, 14.95], [7.34, 0.0, 15.37], [3.47, 0.0, 15.37], [7.74, 1.91, 15.53], [3.07, 10.44, 15.53], [10.81, 0.0, 15.6], [6.74, 6.17, 15.72], [4.07, 6.17, 15.72], [10.48, 1.91, 15.87], [0.34, 10.44, 15.87], [1.8, 3.09, 16.49], [9.01, 9.26, 16.49], [1.8, 9.26, 16.49], [9.01, 3.09, 16.49], [1.8, 0.43, 16.49], [9.01, 6.6, 16.49], [1.8, 5.75, 16.49], [9.01, 11.92, 16.49], [0.34, 8.08, 17.11], [10.48, 4.27, 17.11], [4.07, 0.0, 17.26], [6.74, 0.0, 17.26], [10.81, 6.17, 17.38], [3.07, 8.08, 17.45], [7.74, 4.27, 17.45], [3.47, 6.17, 17.61], [7.34, 6.17, 17.61], [5.41, 6.17, 18.03], [7.41, 8.08, 18.03], [3.41, 4.27, 18.03], [8.81, 1.91, 18.07], [2.0, 10.44, 18.07], [10.81, 0.0, 18.07], [1.94, 0.0, 18.49], [8.88, 0.0, 18.49], [2.34, 1.91, 18.65], [8.48, 10.44, 18.65], [5.41, 0.0, 18.72], [1.33, 6.17, 18.84], [9.48, 6.17, 18.84], [5.07, 1.91, 18.99], [5.74, 10.44, 18.99], [7.21, 3.09, 19.61], [3.6, 9.26, 19.61], [7.21, 9.26, 19.61], [3.6, 3.09, 19.61], [7.21, 0.43, 19.61], [3.6, 6.6, 19.61], [7.21, 5.75, 19.61], [3.6, 11.92, 19.61], [5.74, 8.08, 20.23], [5.07, 4.27, 20.23], [9.48, 0.0, 20.38], [1.33, 0.0, 20.38], [5.41, 6.17, 20.5], [8.48, 8.08, 20.57], [2.34, 4.27, 20.57], [8.88, 6.17, 20.73], [1.94, 6.17, 20.73], [0.06, 6.06, 21.05], [2.07, 8.07, 21.25], [8.86, 4.21, 21.21], [3.3, 1.94, 21.17], [7.46, 10.4, 21.18], [5.41, 12.3, 21.12], [7.34, 12.29, 21.58], [3.4, 0.04, 21.58], [7.72, 1.86, 21.82], [3.11, 10.46, 21.89], [0.0, 12.33, 21.86], [6.83, 6.07, 21.88], [4.18, 6.26, 22.06], [10.43, 1.89, 22.21], [0.36, 10.39, 22.1], [1.68, 3.14, 22.67], [9.09, 9.22, 22.65], [1.8, 9.26, 22.75], [8.96, 3.07, 22.76], [1.76, 0.4, 22.84], [9.09, 6.64, 22.66], [1.81, 5.85, 23.09], [9.05, 11.84, 22.76], [0.37, 8.1, 23.49], [10.41, 4.28, 23.55], [4.22, 0.55, 23.3], [6.75, 11.97, 23.48], [10.71, 6.21, 23.98], [3.2, 8.17, 23.77], [7.64, 4.17, 23.74], [3.59, 6.34, 23.88], [7.39, 6.02, 23.74], [5.55, 6.01, 24.45], [6.97, 8.18, 23.62], [3.42, 4.19, 24.19], [8.58, 1.84, 24.37], [1.98, 10.39, 24.36], [10.66, 12.27, 24.56], [1.64, 12.14, 25.07], [8.58, 12.34, 24.79], [2.13, 1.84, 25.55], [8.29, 10.12, 25.27], [5.22, 12.27, 24.78], [0.54, 6.15, 25.64], [8.83, 6.49, 24.98], [5.12, 1.94, 25.39], [5.3, 10.19, 25.05], [7.46, 2.57, 26.47], [3.15, 9.37, 26.19], [6.77, 9.05, 25.19], [3.64, 3.01, 25.58], [6.75, 0.19, 25.83], [3.7, 6.74, 25.8], [6.89, 4.9, 26.62], [3.67, 11.94, 25.79], [6.38, 7.77, 26.51], [4.07, 4.24, 26.86], [8.99, 0.38, 26.51], [1.32, 11.42, 26.69], [5.41, 5.97, 26.74], [6.93, 6.41, 46.35], [6.94, 4.62, 44.55], [5.13, 7.52, 44.76], [6.93, 8.66, 43.58], [5.13, 5.57, 43.31], [6.93, 6.65, 42.12], [5.13, 3.44, 42.22], [5.13, 7.63, 40.3], [6.93, 4.54, 40.3], [5.13, 5.57, 38.4], [6.93, 8.66, 38.4], [5.13, 3.51, 37.16], [6.93, 6.6, 37.16], [5.13, 7.63, 35.91], [6.93, 4.54, 35.91], [6.93, 8.66, 34.01], [5.13, 5.57, 34.01], [6.79, 6.54, 31.8], [5.16, 3.63, 32.02], [6.94, 4.53, 30.56], [5.14, 7.77, 30.47], [7.1, 8.84, 29.67], [5.18, 6.12, 28.67], [9.18, 10.05, 27.78], [6.93, 0.24, 46.35], [6.94, 10.79, 44.55], [5.13, 1.34, 44.76], [6.93, 2.49, 43.58], [5.13, 11.74, 43.31], [6.93, 0.48, 42.12], [5.13, 9.62, 42.22], [5.13, 1.45, 40.3], [6.93, 10.72, 40.3], [5.13, 11.75, 38.4], [6.93, 2.49, 38.4], [5.13, 9.69, 37.16], [6.93, 0.43, 37.16], [5.13, 1.45, 35.91], [6.93, 10.71, 35.91], [6.93, 2.48, 34.01], [5.13, 11.75, 34.01], [6.94, 0.46, 32.29], [5.14, 9.6, 32.11], [6.97, 10.71, 31.08], [5.16, 1.49, 30.98], [6.96, 2.35, 29.47], [5.12, 11.76, 29.85], [6.86, 12.14, 28.19], [10.54, 6.41, 46.35], [10.54, 4.62, 44.55], [8.74, 7.52, 44.76], [10.54, 8.66, 43.58], [8.74, 5.57, 43.31], [10.54, 6.65, 42.12], [8.74, 3.44, 42.22], [8.74, 7.63, 40.3], [10.54, 4.54, 40.3], [8.74, 5.57, 38.4], [10.54, 8.66, 38.4], [8.74, 3.51, 37.16], [10.54, 6.6, 37.16], [8.74, 7.63, 35.91], [10.54, 4.54, 35.91], [10.54, 8.66, 34.01], [8.74, 5.57, 34.01], [10.57, 6.64, 32.19], [8.58, 3.6, 32.1], [10.53, 4.57, 30.9], [8.72, 7.64, 30.87], [10.48, 8.69, 29.67], [8.79, 5.55, 29.7], [9.36, 6.55, 27.42], [10.54, 0.24, 46.35], [10.54, 10.79, 44.55], [8.74, 1.34, 44.76], [10.54, 2.49, 43.58], [8.74, 11.74, 43.31], [10.54, 0.48, 42.12], [8.74, 9.62, 42.22], [8.74, 1.45, 40.3], [10.54, 10.72, 40.3], [8.74, 11.75, 38.4], [10.54, 2.49, 38.4], [8.74, 9.69, 37.16], [10.54, 0.43, 37.16], [8.74, 1.45, 35.91], [10.54, 10.71, 35.91], [10.54, 2.48, 34.01], [8.74, 11.75, 34.01], [10.51, 0.44, 32.31], [8.74, 9.67, 32.29], [10.57, 10.73, 31.02], [8.72, 1.5, 30.97], [10.56, 2.45, 29.95], [8.81, 11.76, 29.87], [0.01, 0.78, 28.11], [3.33, 6.41, 46.35], [3.33, 4.62, 44.55], [1.53, 7.52, 44.76], [3.33, 8.66, 43.58], [1.53, 5.57, 43.31], [3.33, 6.65, 42.12], [1.53, 3.44, 42.22], [1.53, 7.63, 40.3], [3.33, 4.54, 40.3], [1.53, 5.57, 38.4], [3.33, 8.66, 38.4], [1.53, 3.51, 37.16], [3.33, 6.6, 37.16], [1.53, 7.63, 35.91], [3.33, 4.54, 35.91], [3.33, 8.66, 34.01], [1.53, 5.57, 34.01], [3.45, 6.66, 31.83], [1.67, 3.65, 32.19], [3.31, 4.55, 30.71], [1.51, 7.68, 30.79], [3.23, 8.73, 29.38], [1.46, 5.55, 29.8], [2.15, 6.35, 27.63], [3.33, 0.24, 46.35], [3.33, 10.79, 44.55], [1.53, 1.34, 44.76], [3.33, 2.49, 43.58], [1.53, 11.74, 43.31], [3.33, 0.48, 42.12], [1.53, 9.62, 42.22], [1.53, 1.45, 40.3], [3.33, 10.72, 40.3], [1.53, 11.75, 38.4], [3.33, 2.49, 38.4], [1.53, 9.69, 37.16], [3.33, 0.43, 37.16], [1.53, 1.45, 35.91], [3.33, 10.71, 35.91], [3.33, 2.48, 34.01], [1.53, 11.75, 34.01], [3.38, 0.41, 32.28], [1.57, 9.67, 32.23], [3.34, 10.68, 30.89], [1.55, 1.5, 31.12], [3.32, 2.4, 29.82], [1.55, 11.83, 29.93], [3.21, 0.42, 28.12]], "relaxed_positions_A": [[8.73, 7.57, 7.55], [2.03, 4.92, 7.41], [8.78, 6.13, 8.57], [1.93, 6.27, 8.56], [10.76, 6.16, 8.89], [1.9, 8.2, 8.43], [8.76, 4.19, 8.4], [2.82, 1.15, 8.09], [7.8, 11.05, 8.24], [5.34, 0.02, 8.64], [7.13, 0.04, 9.23], [3.54, 12.29, 9.21], [7.7, 1.8, 9.04], [2.98, 10.53, 9.07], [10.78, 0.02, 9.9], [6.93, 6.25, 9.31], [3.68, 6.19, 9.43], [10.37, 1.72, 9.21], [0.31, 10.62, 9.31], [1.66, 3.03, 9.04], [8.95, 9.31, 9.53], [1.79, 9.23, 10.06], [8.83, 3.13, 10.02], [1.79, 0.53, 10.29], [8.98, 6.78, 10.42], [1.67, 5.4, 10.33], [8.95, 11.9, 10.31], [0.35, 8.09, 10.72], [10.28, 4.21, 10.71], [4.03, 0.09, 11.13], [6.68, 12.23, 11.12], [10.75, 6.11, 11.14], [2.99, 8.12, 11.08], [7.61, 4.27, 11.01], [3.31, 6.11, 11.33], [7.1, 6.24, 11.19], [5.27, 6.2, 11.58], [7.27, 8.12, 11.71], [3.47, 4.24, 11.77], [8.72, 1.86, 11.64], [1.96, 10.52, 11.66], [10.79, 0.05, 11.87], [2.02, 0.03, 12.29], [8.76, 12.35, 12.3], [2.34, 1.9, 12.44], [8.45, 10.45, 12.38], [5.38, 12.35, 12.59], [1.4, 6.25, 12.54], [9.63, 6.03, 12.69], [5.09, 1.91, 12.81], [5.72, 10.44, 12.83], [7.24, 3.15, 13.3], [3.55, 9.22, 13.29], [7.21, 9.23, 13.32], [3.59, 3.1, 13.33], [7.2, 0.49, 13.39], [3.62, 6.61, 13.35], [7.19, 5.78, 13.29], [3.59, 11.85, 13.4], [5.74, 8.08, 13.98], [5.07, 4.27, 13.98], [9.48, 0.0, 14.14], [1.33, 0.0, 14.14], [5.41, 6.17, 14.25], [8.48, 8.08, 14.33], [2.34, 4.27, 14.33], [8.88, 6.17, 14.48], [1.94, 6.17, 14.48], [10.81, 6.17, 14.91], [2.0, 8.08, 14.91], [8.81, 4.27, 14.91], [3.41, 1.91, 14.94], [7.41, 10.44, 14.94], [5.41, 0.0, 14.95], [7.34, 0.0, 15.37], [3.47, 0.0, 15.37], [7.74, 1.91, 15.53], [3.07, 10.44, 15.53], [10.81, 0.0, 15.6], [6.74, 6.17, 15.72], [4.07, 6.17, 15.72], [10.48, 1.91, 15.87], [0.34, 10.44, 15.87], [1.8, 3.09, 16.49], [9.01, 9.26, 16.49], [1.8, 9.26, 16.49], [9.01, 3.09, 16.49], [1.8, 0.43, 16.49], [9.01, 6.6, 16.49], [1.8, 5.75, 16.49], [9.01, 11.92, 16.49], [0.34, 8.08, 17.11], [10.48, 4.27, 17.11], [4.07, 0.0, 17.26], [6.74, 0.0, 17.26], [10.81, 6.17, 17.38], [3.07, 8.08, 17.45], [7.74, 4.27, 17.45], [3.47, 6.17, 17.61], [7.34, 6.17, 17.61], [5.41, 6.17, 18.03], [7.41, 8.08, 18.03], [3.41, 4.27, 18.03], [8.81, 1.91, 18.07], [2.0, 10.44, 18.07], [10.81, 0.0, 18.07], [1.94, 0.0, 18.49], [8.88, 0.0, 18.49], [2.34, 1.91, 18.65], [8.48, 10.44, 18.65], [5.41, 0.0, 18.72], [1.33, 6.17, 18.84], [9.48, 6.17, 18.84], [5.07, 1.91, 18.99], [5.74, 10.44, 18.99], [7.21, 3.09, 19.61], [3.6, 9.26, 19.61], [7.21, 9.26, 19.61], [3.6, 3.09, 19.61], [7.21, 0.43, 19.61], [3.6, 6.6, 19.61], [7.21, 5.75, 19.61], [3.6, 11.92, 19.61], [5.74, 8.08, 20.23], [5.07, 4.27, 20.23], [9.48, 0.0, 20.38], [1.33, 0.0, 20.38], [5.41, 6.17, 20.5], [8.48, 8.08, 20.57], [2.34, 4.27, 20.57], [8.88, 6.17, 20.73], [1.94, 6.17, 20.73], [0.02, 6.15, 21.13], [2.06, 8.04, 21.23], [8.76, 4.3, 21.27], [3.4, 1.94, 21.18], [7.43, 10.42, 21.16], [5.43, 12.34, 21.1], [7.38, 12.31, 21.56], [3.46, 0.02, 21.59], [7.69, 1.9, 21.86], [3.11, 10.44, 21.79], [0.03, 12.34, 21.94], [6.83, 6.1, 21.89], [4.16, 6.2, 21.98], [10.37, 1.9, 22.15], [0.42, 10.42, 22.13], [1.65, 3.04, 22.59], [9.08, 9.26, 22.65], [1.88, 9.28, 22.79], [8.95, 3.04, 22.87], [1.83, 0.48, 22.73], [9.04, 6.64, 22.85], [1.84, 5.8, 22.9], [9.02, 11.81, 22.72], [0.42, 8.12, 23.43], [10.44, 4.24, 23.38], [4.19, 0.14, 23.35], [6.78, 12.08, 23.42], [10.84, 6.18, 23.59], [3.21, 8.09, 23.74], [7.79, 4.34, 23.93], [3.58, 6.27, 23.88], [7.26, 6.12, 23.77], [5.45, 6.0, 24.34], [6.6, 8.3, 23.38], [3.53, 4.15, 23.84], [8.78, 1.87, 24.45], [2.1, 10.37, 24.4], [10.8, 12.34, 24.16], [1.83, 12.22, 24.91], [8.68, 12.3, 24.74], [2.22, 1.95, 25.22], [8.22, 10.06, 24.93], [5.4, 12.22, 24.84], [0.17, 6.1, 25.35], [7.93, 7.2, 25.24], [5.33, 1.97, 24.98], [5.53, 10.32, 25.31], [6.87, 2.72, 26.94], [3.58, 9.69, 26.77], [6.78, 8.83, 25.09], [3.81, 2.97, 25.22], [6.98, 0.32, 25.86], [3.37, 6.26, 25.81], [6.65, 5.14, 26.74], [3.77, 12.13, 25.84], [5.58, 7.89, 26.46], [4.22, 3.94, 26.72], [9.41, -0.41, 26.31], [1.29, 11.8, 26.54], [5.08, 6.04, 26.91], [6.79, 7.05, 46.06], [6.79, 5.26, 44.27], [4.98, 8.15, 44.47], [6.78, 9.3, 43.3], [4.98, 6.21, 43.02], [6.78, 7.29, 41.84], [4.98, 4.08, 41.93], [4.98, 8.27, 40.01], [6.78, 5.18, 40.01], [4.98, 6.21, 38.11], [6.79, 9.3, 38.11], [4.98, 4.15, 36.87], [6.78, 7.24, 36.87], [4.98, 8.26, 35.62], [6.78, 5.18, 35.62], [6.78, 9.3, 33.73], [4.98, 6.21, 33.73], [6.68, 7.18, 31.68], [5.0, 4.2, 31.75], [6.84, 5.13, 30.47], [4.99, 8.32, 30.44], [6.8, 9.36, 29.47], [4.82, 6.17, 28.73], [10.57, 9.62, 26.74], [6.79, 0.87, 46.06], [6.79, 11.43, 44.27], [4.98, 1.98, 44.47], [6.78, 3.13, 43.3], [4.98, 12.38, 43.02], [6.78, 1.12, 41.84], [4.98, 10.26, 41.93], [4.98, 2.09, 40.01], [6.78, 11.35, 40.01], [4.98, 12.38, 38.11], [6.79, 3.12, 38.11], [4.98, 10.32, 36.87], [6.78, 1.06, 36.87], [4.98, 2.09, 35.62], [6.78, 11.35, 35.62], [6.78, 3.12, 33.73], [4.98, 12.38, 33.73], [6.77, 1.11, 31.9], [4.95, 10.21, 31.8], [6.78, 11.37, 30.72], [4.98, 2.08, 30.59], [6.81, 3.02, 29.26], [4.99, 12.37, 29.41], [7.47, 10.97, 27.67], [10.39, 7.05, 46.06], [10.39, 5.26, 44.27], [8.59, 8.15, 44.47], [10.39, 9.3, 43.3], [8.59, 6.21, 43.02], [10.39, 7.29, 41.84], [8.59, 4.08, 41.93], [8.59, 8.27, 40.01], [10.39, 5.18, 40.01], [8.59, 6.21, 38.11], [10.39, 9.3, 38.11], [8.59, 4.15, 36.87], [10.39, 7.24, 36.87], [8.59, 8.26, 35.62], [10.39, 5.18, 35.62], [10.39, 9.3, 33.73], [8.59, 6.21, 33.73], [10.44, 7.28, 31.81], [8.49, 4.19, 31.81], [10.39, 5.19, 30.63], [8.59, 8.28, 30.54], [10.34, 9.31, 29.32], [8.62, 6.19, 29.49], [9.12, 5.91, 27.13], [10.39, 0.87, 46.06], [10.39, 11.43, 44.27], [8.59, 1.98, 44.47], [10.39, 3.13, 43.3], [8.59, 12.38, 43.02], [10.39, 1.12, 41.84], [8.59, 10.26, 41.93], [8.59, 2.09, 40.01], [10.39, 11.35, 40.01], [8.59, 12.38, 38.11], [10.39, 3.12, 38.11], [8.59, 10.32, 36.87], [10.39, 1.06, 36.87], [8.59, 2.09, 35.62], [10.39, 11.35, 35.62], [10.39, 3.12, 33.73], [8.59, 12.38, 33.73], [10.34, 1.06, 31.94], [8.59, 10.31, 31.9], [10.39, 11.32, 30.59], [8.6, 2.07, 30.61], [10.44, 3.11, 29.45], [8.59, 12.39, 29.49], [-0.22, 1.2, 27.71], [3.18, 7.05, 46.06], [3.18, 5.26, 44.27], [1.38, 8.15, 44.47], [3.18, 9.3, 43.3], [1.38, 6.21, 43.02], [3.18, 7.29, 41.84], [1.38, 4.08, 41.93], [1.38, 8.27, 40.01], [3.18, 5.18, 40.01], [1.38, 6.21, 38.11], [3.18, 9.3, 38.11], [1.38, 4.15, 36.87], [3.18, 7.24, 36.87], [1.38, 8.26, 35.62], [3.18, 5.18, 35.62], [3.18, 9.3, 33.73], [1.38, 6.21, 33.73], [3.22, 7.26, 31.68], [1.44, 4.22, 31.93], [3.13, 5.15, 30.6], [1.37, 8.25, 30.4], [3.2, 9.34, 29.1], [1.34, 6.13, 29.38], [1.56, 4.67, 27.38], [3.18, 0.87, 46.06], [3.18, 11.43, 44.27], [1.38, 1.98, 44.47], [3.18, 3.13, 43.3], [1.38, 12.38, 43.02], [3.18, 1.12, 41.84], [1.38, 10.26, 41.93], [1.38, 2.09, 40.01], [3.18, 11.35, 40.01], [1.38, 12.38, 38.11], [3.18, 3.12, 38.11], [1.38, 10.32, 36.87], [3.18, 1.06, 36.87], [1.38, 2.09, 35.62], [3.18, 11.35, 35.62], [3.18, 3.12, 33.73], [1.38, 12.38, 33.73], [3.24, 1.02, 31.9], [1.41, 10.26, 31.79], [3.16, 11.33, 30.58], [1.37, 2.09, 30.79], [3.1, 3.07, 29.5], [1.37, 12.46, 29.56], [3.09, 1.06, 27.88]], "largest_force_eV_per_A": 0.058}, "notes_on_the_results": {"warnings": ["SrTa₄O₁₁'s bare levels, and so the dipole, are those of its partly filled plane, and may be far from a real surface's. So may the line-up, where the crystals hardly bond.", "Alone, the slab of KPrO₂ has states deep in its gap, as a face that isn't fully reconstructed does. Its bare levels, the dipole and the work may therefore be far from a real surface's, and so may the line-up where the crystals hardly bond.", "The joined cell has rearranged, moving an atom of O in SrTa₄O₁₁ by 1.9 Å and an atom of K in KPrO₂ by 4.5 Å, and another search could end elsewhere.", "The crystals have begun to react or mix, and the values include that. These atoms have lost at least half of their shortest bonds to their own crystal, and are bonded to the other: 1 O of SrTa₄O₁₁ (from Ta to K) and 2 K of KPrO₂ (from O to O).", "Alone, the slab of SrTa₄O₁₁ has rearranged, moving an atom of O by 2.9 Å. Its bare levels are that slab's, and the work is measured against it.", "The method joins the film to the table's slab again only where under 0.5 J/m² of work is left, so this joined cell is the search's own, and may not be the lowest. A lower one would have a higher work, and could have another line-up and dipole.", "The comparison with measurements had each search's own bare slabs and joined cell, so it doesn't test a work that is found this way."]}, "run_times": ["structure search with the learned potential PET-MAD and D3 (336 atoms): 1,517 s on 16 vCPUs (AMD EPYC).", "r²SCAN+rVV10 potentials and edges of a bulk crystal in our DFT code, 2 runs (4 to 32 atoms): 7 to 9 s each on 16 vCPUs (AMD EPYC).", "HSE06 band edges of a bulk crystal in our DFT code (32 atoms): 24 s on 60 vCPUs (AMD EPYC).", "HSE06 band edges of a bulk crystal in our DFT code (4 atoms): 38 s on 16 vCPUs (AMD EPYC).", "r²SCAN+rVV10 relaxation of a slab in our DFT code, 11 runs (144 to 336 atoms): 211 to 6,729 s each on 16 vCPUs (AMD EPYC, Intel Xeon).", "r²SCAN+rVV10 single point of a slab in our DFT code, 7 runs (144 to 336 atoms): 113 to 1,374 s each on 16 vCPUs (Intel Xeon).", "r²SCAN+rVV10 single point of the table's slab in our DFT code (192 atoms): 276 s on 16 vCPUs (Intel Xeon).", "HSE06 band edges of SrTa₄O₁₁, at listed points and over the zone, in our DFT code (32 atoms): 130 s on 16 vCPUs (Intel Xeon).", "HSE06 band edges of KPrO₂, at listed points and over the zone, in our DFT code (4 atoms): 11 s on 16 vCPUs (AMD EPYC)."]}